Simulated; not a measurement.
{"material": "P3₁21 BaZnO₂(10-10) on Pnma SrGd₂O₄(100)", "family": "junctions of semiconductors and insulators", "design": {"substrate": "SrGd2O4", "film": "BaZnO2", "fit": 1}, "method": "One abrupt interface between two stoichiometric slabs in vacuum, at 0 K, with the film strained to the substrate. Indices are on the axes of each space group's standard setting. Each crystal was relaxed beforehand in r²SCAN+rVV10 in VASP. The learned potential PET-MAD ranked its faces and endings, and with D3 chose the arrangement, and but for magnetic metals and some other magnets set the film's thinning and inner displacements and each slab's far face, which DFT holds as they are. r²SCAN+rVV10 in our DFT code (PAW, 480 eV, dipole correction) relaxed up to 6 Å on each side of the interface, and the same atoms of each slab alone, for up to three pairs of endings. The values are those of the pair with the highest work of separation less the cost of its two cuts, which is the potential's less what the bare slabs gain in DFT. Band edges are those of the unstrained bulk crystals in HSE06, plus any spin–orbit shift from r²SCAN in VASP, lined up by the atoms' potentials in each slab's middle, and followed to the interface along any field there.", "check_against_measurements": {"summary": "The valence offsets were compared with published measurements on 103 pairs, whatever face was measured, and the conduction offsets on 40, many of them derived from measured gaps. They were 0.91 and 0.93 eV off (root mean square). Half of the valence offsets were within 0.38 eV, but 19 missed by over 1 eV, and the worst by 3.9 eV. Sorted afterwards, those with a face that is said to be made neutral by a partly filled plane, or with a warning of a field, did no better than predicting no change, and those with a gap of over 6 eV were about 1.2 eV off. The work and the dipole are unchecked. About a fifth of the library was added after this comparison: most of its magnets, ordered alloys and semimetals, every crystal of over 24 atoms, and those with Pr, Nd or a noble gas.", "properties": {"valence offset": {"bar": "missed, with a mean error in a change of 0.92 eV, against a bar of 0.35 and 1.76 for predicting no change", "least_change_taken_as_resolved": "0.95 eV"}, "conduction offset": {"bar": "missed, with a mean error in a change of 0.70 eV, against a bar of 0.35 and 1.42 for predicting no change", "least_change_taken_as_resolved": "0.95 eV"}}}, "known_limit": "Where our DFT code holds a lanthanide's 4f shell in the core, it uses pslibrary's PAW files with an added f projector. That projector was set by agreement with VASP, so a repeat in VASP isn't wholly independent.", "warnings": ["The 4f electrons of Gd are held in the core, as for a trivalent atom, by pslibrary's PAW files with an added f projector that was set by agreement with VASP.", "Only those faces of SrGd₂O₄ that have small cells were tried, so it may have one of lower energy.", "Nothing tests how far the two crystals would react in time, or whether this interface could be grown. Other faces, endings or oxygen contents can give very different values."], "caution": "Some of these results are doubtful; see the notes after them.", "substrate": {"formula": "SrGd2O4", "space_group": "Pnma", "lattice_lengths_A": [10.054, 3.45, 11.98], "face": "(100)", "cells_in_the_ending": 1, "outer_planes_before_relaxing": "Sr, O at 0.4 Å, O at 1.2 Å, Gd₂O at 1.7 Å (the cut goes through a plane of Sr₂, and leaves it partly filled, with Sr)", "on_the_relaxed_bare_face": "each element's outermost atom lies at a depth of 0.0 Å for Sr, 0.2 Å for O and 1.4 Å for Gd", "hse06_gap_eV": 5.09, "r2scan_rvv10_gap_without_spin_orbit_coupling_eV": 4.07, "spin_orbit_coupling_included": true, "bare_ionisation_energy_eV": 4.86, "bare_electron_affinity_eV": -0.23}, "film": {"formula": "BaZnO2", "space_group": "P3_121", "lattice_lengths_A": [5.863, 5.863, 6.701], "face": "(10-10)", "cells_in_the_ending": 1, "outer_planes_before_relaxing": "ZnO, ZnO at 0.8 Å, BaO at 1.3 Å, O at 2.3 Å", "on_the_relaxed_bare_face": "each element's outermost atom lies at a depth of 0.0 Å for O, 0.1 Å for Zn and 0.8 Å for Ba", "note": "The lattice lengths are the unstrained crystal's, and the bare levels the strained film's.", "hse06_gap_eV": 3.98, "r2scan_rvv10_gap_without_spin_orbit_coupling_eV": 2.82, "spin_orbit_coupling_included": true, "bare_ionisation_energy_eV": 5.99, "bare_electron_affinity_eV": 2.01}, "fit": "2 cells of BaZnO₂(10-10) on 2 of SrGd₂O₄(100), with [0001] along [010], in 82.7 Å² and 208 atoms; the film is strained by +3.0% and +2.2% in the plane and −2.5% along its normal", "values": {"valence_offset_eV": 0.61, "conduction_offset_eV": -0.5, "work_of_separation_J_per_m2": 1.49, "shortest_distance_across_A": 1.93, "interface_dipole_eV": 1.74, "alignment": "straddling (type I), with the lower conduction edge in BaZnO₂ and the higher valence edge in BaZnO₂"}, "standard_errors": {}, "definitions": {"valence_offset_eV": "The film's valence edge less the substrate's.", "conduction_offset_eV": "The film's conduction edge less the substrate's.", "work_of_separation_J_per_m2": "The energy to part the interface into two relaxed slabs, with the film still strained.", "shortest_distance_across_A": "The shortest distance between an atom of the substrate and one of the film.", "interface_dipole_eV": "How far joining raises the film's levels against the substrate's, from where a common vacuum level puts them."}, "search": ["the learned potential PET-MAD, with D3's dispersion, relaxed 48 placings of 3 pairs of endings, and has a work of separation of 1.57 J/m² for this one", "SrGd₂O₄ ends, before relaxing and in one cell of its face, in Sr, O at 0.4 Å, O at 1.2 Å, Gd₂O at 1.7 Å (the cut goes through a plane of Sr₂, and leaves it partly filled, with Sr)", "BaZnO₂ ends, before relaxing and in one cell of its face, in ZnO, ZnO at 0.8 Å, BaO at 1.3 Å, O at 2.3 Å", "BaZnO₂ is chiral, and the search may have laid it in either hand", "the potential has no spin, and was given Y in place of Gd"], "other_endings": ["in the same DFT with BaZnO₂ ending in O, BaZn at 0.6 Å, O at 1.3 Å, BaO at 2.3 Å, which ranks 0.37 J/m² behind: valence offset −0.13 eV, conduction offset −1.24 eV, dipole +0.43 eV and work of separation 1.11 J/m², with a bare ionisation energy of 5.43 eV for BaZnO₂ and Zn–O nearest across (its joined cell's furthest atom, of Ba, moved 2.54 Å; less sure, for a rearranged joined cell)", "in the same DFT with BaZnO₂ ending in BaO, O at 1.1 Å, BaZn at 1.8 Å, O at 2.4 Å, which ranks 0.56 J/m² behind: valence offset −0.25 eV, conduction offset −1.36 eV, dipole −0.97 eV and work of separation 0.93 J/m², with a bare ionisation energy of 4.14 eV for BaZnO₂ and O–Sr nearest across (its joined cell's furthest atom, of Ba, moved 1.91 Å; less sure, for a rearranged joined cell)"], "bonding": "shortest distance across 1.93 Å (Zn–O, the film's atom first); contacts within 1.17 times their covalent radii and 0.7 Å of both atoms' shortest: Zn–O 3.6 per nm² at 1.93–2.06 Å, O–Gd 1.2 per nm² at 2.32 Å, O–Sr 6.0 per nm² at 2.44–2.69 Å, Ba–O 2.4 per nm² at 2.61–3.12 Å", "structure": {"cell_A": [[6.901, 0.0, 0.0], [0.0, 11.98, 0.0], [0.0, 0.0, 53.76]], "symbols": "Sr O O Gd Gd O O O O Gd Gd O O Sr Sr O O Gd Gd O O O O Gd Gd O O Sr Sr O O Gd Gd O O O O Gd Gd O O Sr Sr O O Gd Gd O O O O Gd Gd O O Sr Sr O O Gd Gd O O O O Gd Gd O O Sr Sr O O Gd Gd O O O O Gd Gd O O Sr Sr O O Gd Gd O O O O Gd Gd O O Sr Sr O O Gd Gd O O O O Gd Gd O O Sr Ba O O Ba Zn O O Ba Zn O O Zn Ba O O Ba Zn O O Ba Zn O O Zn Ba O O Ba Zn O O Ba Zn O O Zn Ba O O Ba Zn O O Ba Zn O O Zn Ba O O Ba Zn O O Ba Zn O O Zn Ba O O Ba Zn O O Ba Zn O O Zn Ba O O Ba Zn O O Ba Zn O O Zn Ba O O Ba Zn O O Ba Zn O O Zn", "substrate_atoms": 112, "positions_from_the_learned_potential_A": [[0.87, 7.94, 7.1], [2.59, 9.64, 7.33], [2.59, 6.23, 8.01], [0.86, 10.69, 8.54], [0.86, 4.71, 8.74], [0.86, 0.87, 8.72], [2.59, 3.56, 9.33], [0.86, 8.55, 9.52], [2.59, 11.01, 10.09], [2.59, 7.38, 10.15], [2.59, 1.35, 9.98], [0.86, 5.79, 10.6], [0.86, 2.15, 11.5], [2.59, 4.11, 11.88], [0.86, 10.27, 11.84], [2.59, 8.07, 12.23], [2.59, 11.76, 13.04], [0.86, 7.32, 13.52], [0.86, 1.35, 13.6], [0.86, 5.04, 13.62], [2.59, 2.6, 14.24], [0.86, 9.38, 14.45], [2.59, 6.94, 15.08], [2.59, 10.63, 15.1], [2.59, 4.66, 15.18], [0.86, 0.22, 15.66], [0.86, 3.84, 16.5], [0.86, 7.78, 16.86], [2.59, 1.79, 16.86], [2.59, 9.83, 17.22], [2.59, 6.21, 18.06], [0.86, 10.65, 18.54], [0.86, 4.64, 18.63], [0.86, 0.95, 18.65], [2.59, 3.39, 19.27], [0.86, 8.59, 19.48], [2.59, 11.03, 20.1], [2.59, 7.34, 20.12], [2.59, 1.33, 20.21], [0.86, 5.77, 20.69], [0.86, 2.1, 21.51], [2.58, 4.23, 21.81], [0.84, 10.17, 21.85], [2.57, 8.09, 22.25], [2.57, 11.78, 23.07], [0.87, 7.38, 23.68], [0.86, 1.35, 23.61], [0.8, 5.1, 23.63], [2.59, 2.62, 24.1], [0.86, 9.51, 24.4], [2.59, 6.87, 25.01], [2.6, 10.72, 24.94], [2.63, 4.6, 25.02], [0.9, 0.17, 25.75], [0.96, 4.07, 26.48], [2.83, 1.88, 27.05], [4.32, 7.94, 7.1], [6.04, 9.64, 7.33], [6.04, 6.23, 8.01], [4.31, 10.69, 8.54], [4.31, 4.71, 8.74], [4.31, 0.87, 8.72], [6.04, 3.56, 9.33], [4.31, 8.55, 9.52], [6.04, 11.01, 10.09], [6.04, 7.38, 10.15], [6.04, 1.35, 9.98], [4.31, 5.79, 10.6], [4.31, 2.15, 11.5], [6.04, 4.11, 11.88], [4.31, 10.27, 11.84], [6.04, 8.07, 12.23], [6.04, 11.76, 13.04], [4.31, 7.32, 13.52], [4.31, 1.35, 13.6], [4.31, 5.04, 13.62], [6.04, 2.6, 14.24], [4.31, 9.38, 14.45], [6.04, 6.94, 15.08], [6.04, 10.63, 15.1], [6.04, 4.66, 15.18], [4.31, 0.22, 15.66], [4.31, 3.84, 16.5], [4.31, 7.78, 16.86], [6.04, 1.79, 16.86], [6.04, 9.83, 17.22], [6.04, 6.21, 18.06], [4.31, 10.65, 18.54], [4.31, 4.64, 18.63], [4.31, 0.95, 18.65], [6.04, 3.39, 19.27], [4.31, 8.59, 19.48], [6.04, 11.03, 20.1], [6.04, 7.34, 20.12], [6.04, 1.33, 20.21], [4.31, 5.77, 20.69], [4.32, 2.11, 21.49], [6.05, 4.26, 21.86], [4.32, 10.18, 21.84], [6.04, 8.08, 22.26], [6.05, 11.81, 23.08], [4.28, 7.35, 23.63], [4.35, 1.38, 23.61], [4.4, 5.08, 23.61], [6.08, 2.59, 24.3], [4.3, 9.49, 24.31], [6.03, 7.0, 25.26], [5.99, 10.64, 25.1], [6.06, 4.68, 25.18], [4.26, 0.21, 25.53], [4.3, 3.87, 26.38], [6.17, 1.84, 26.82], [2.64, 8.2, 46.66], [3.13, 4.5, 46.15], [0.65, 6.98, 45.73], [5.37, 5.37, 45.09], [1.92, 5.59, 45.17], [3.43, 7.05, 44.55], [1.07, 4.78, 43.62], [0.78, 8.1, 43.36], [4.24, 7.95, 43.07], [5.14, 3.65, 42.98], [5.65, 6.62, 42.34], [6.56, 4.91, 42.22], [3.12, 5.14, 41.92], [2.84, 7.78, 41.63], [0.52, 3.97, 40.78], [5.39, 8.26, 40.17], [1.95, 8.66, 40.17], [3.39, 3.98, 39.56], [1.1, 7.79, 38.68], [0.8, 5.14, 38.43], [4.26, 4.92, 38.13], [5.13, 6.64, 38.05], [5.66, 3.63, 37.34], [6.56, 7.91, 37.26], [3.13, 8.15, 36.94], [2.84, 4.8, 36.69], [0.52, 6.96, 35.82], [5.39, 5.27, 35.22], [1.95, 5.67, 35.21], [3.39, 6.97, 34.61], [1.1, 4.8, 33.73], [0.8, 8.14, 33.48], [4.26, 7.92, 33.18], [5.13, 3.64, 33.1], [5.69, 6.61, 32.37], [6.55, 4.87, 32.28], [2.98, 5.07, 31.86], [2.85, 7.77, 31.67], [0.69, 3.62, 31.23], [5.36, 8.0, 30.15], [1.91, 8.67, 30.28], [2.75, 4.13, 29.08], [0.69, 8.27, 28.87], [1.81, 6.73, 27.53], [4.37, 4.87, 28.14], [4.3, 6.85, 28.0], [6.01, 4.39, 28.92], [5.28, 7.92, 26.79], [2.64, 2.21, 46.66], [3.13, 10.49, 46.15], [0.65, 0.99, 45.73], [5.37, 11.36, 45.09], [1.92, 11.58, 45.17], [3.43, 1.06, 44.55], [1.07, 10.77, 43.62], [0.78, 2.11, 43.36], [4.24, 1.96, 43.07], [5.14, 9.64, 42.98], [5.65, 0.63, 42.34], [6.56, 10.9, 42.22], [3.12, 11.13, 41.92], [2.84, 1.79, 41.63], [0.52, 9.96, 40.78], [5.39, 2.27, 40.17], [1.95, 2.67, 40.17], [3.39, 9.97, 39.56], [1.1, 1.8, 38.68], [0.8, 11.13, 38.43], [4.26, 10.91, 38.13], [5.13, 0.65, 38.05], [5.66, 9.62, 37.34], [6.56, 1.92, 37.26], [3.13, 2.16, 36.94], [2.84, 10.79, 36.69], [0.52, 0.97, 35.82], [5.39, 11.26, 35.22], [1.95, 11.66, 35.21], [3.39, 0.98, 34.61], [1.1, 10.79, 33.73], [0.8, 2.15, 33.48], [4.26, 1.93, 33.18], [5.13, 9.63, 33.1], [5.68, 0.64, 32.48], [6.55, 10.92, 32.36], [3.15, 11.12, 31.96], [3.0, 1.76, 31.62], [0.58, 10.05, 30.97], [5.43, 2.31, 30.34], [1.93, 2.45, 30.25], [3.18, 10.04, 29.43], [0.97, 1.76, 28.69], [0.72, 10.91, 28.65], [4.31, 10.92, 28.24], [4.63, 0.77, 28.38], [5.5, 9.81, 27.17], [0.86, 3.93, 28.51]], "relaxed_positions_A": [[0.87, 7.94, 7.1], [2.59, 9.64, 7.33], [2.59, 6.23, 8.01], [0.86, 10.69, 8.54], [0.86, 4.71, 8.74], [0.86, 0.87, 8.72], [2.59, 3.56, 9.33], [0.86, 8.55, 9.52], [2.59, 11.01, 10.09], [2.59, 7.38, 10.15], [2.59, 1.35, 9.98], [0.86, 5.79, 10.6], [0.86, 2.15, 11.5], [2.59, 4.11, 11.88], [0.86, 10.27, 11.84], [2.59, 8.07, 12.23], [2.59, 11.76, 13.04], [0.86, 7.32, 13.52], [0.86, 1.35, 13.6], [0.86, 5.04, 13.62], [2.59, 2.6, 14.24], [0.86, 9.38, 14.45], [2.59, 6.94, 15.08], [2.59, 10.63, 15.1], [2.59, 4.66, 15.18], [0.86, 0.22, 15.66], [0.86, 3.84, 16.5], [0.86, 7.78, 16.86], [2.59, 1.79, 16.86], [2.59, 9.83, 17.22], [2.59, 6.21, 18.06], [0.86, 10.65, 18.54], [0.86, 4.64, 18.63], [0.86, 0.95, 18.65], [2.59, 3.39, 19.27], [0.86, 8.59, 19.48], [2.59, 11.03, 20.1], [2.59, 7.34, 20.12], [2.59, 1.33, 20.21], [0.86, 5.77, 20.69], [0.86, 2.14, 21.53], [2.59, 4.22, 21.83], [0.84, 10.17, 21.87], [2.58, 8.13, 22.27], [2.58, 11.76, 23.09], [0.87, 7.39, 23.69], [0.86, 1.36, 23.64], [0.79, 5.1, 23.65], [2.59, 2.64, 24.1], [0.85, 9.53, 24.42], [2.59, 6.91, 25.08], [2.61, 10.72, 25.0], [2.63, 4.61, 25.06], [0.92, 0.2, 25.83], [1.01, 4.09, 26.57], [2.81, 1.85, 27.06], [4.32, 7.94, 7.1], [6.04, 9.64, 7.33], [6.04, 6.23, 8.01], [4.31, 10.69, 8.54], [4.31, 4.71, 8.74], [4.31, 0.87, 8.72], [6.04, 3.56, 9.33], [4.31, 8.55, 9.52], [6.04, 11.01, 10.09], [6.04, 7.38, 10.15], [6.04, 1.35, 9.98], [4.31, 5.79, 10.6], [4.31, 2.15, 11.5], [6.04, 4.11, 11.88], [4.31, 10.27, 11.84], [6.04, 8.07, 12.23], [6.04, 11.76, 13.04], [4.31, 7.32, 13.52], [4.31, 1.35, 13.6], [4.31, 5.04, 13.62], [6.04, 2.6, 14.24], [4.31, 9.38, 14.45], [6.04, 6.94, 15.08], [6.04, 10.63, 15.1], [6.04, 4.66, 15.18], [4.31, 0.22, 15.66], [4.31, 3.84, 16.5], [4.31, 7.78, 16.86], [6.04, 1.79, 16.86], [6.04, 9.83, 17.22], [6.04, 6.21, 18.06], [4.31, 10.65, 18.54], [4.31, 4.64, 18.63], [4.31, 0.95, 18.65], [6.04, 3.39, 19.27], [4.31, 8.59, 19.48], [6.04, 11.03, 20.1], [6.04, 7.34, 20.12], [6.04, 1.33, 20.21], [4.31, 5.77, 20.69], [4.32, 2.16, 21.51], [6.05, 4.26, 21.89], [4.33, 10.18, 21.86], [6.04, 8.13, 22.26], [6.05, 11.81, 23.1], [4.3, 7.37, 23.65], [4.36, 1.4, 23.64], [4.42, 5.08, 23.64], [6.09, 2.61, 24.37], [4.32, 9.52, 24.34], [6.05, 7.03, 25.31], [6.0, 10.67, 25.18], [6.06, 4.71, 25.27], [4.26, 0.25, 25.61], [4.26, 3.85, 26.43], [6.16, 1.93, 26.94], [2.61, 8.19, 46.73], [3.09, 4.49, 46.22], [0.61, 6.97, 45.8], [5.33, 5.36, 45.16], [1.89, 5.58, 45.24], [3.39, 7.04, 44.62], [1.03, 4.77, 43.69], [0.75, 8.09, 43.43], [4.2, 7.94, 43.14], [5.11, 3.64, 43.05], [5.61, 6.61, 42.41], [6.52, 4.9, 42.29], [3.08, 5.13, 41.99], [2.81, 7.77, 41.69], [0.48, 3.96, 40.84], [5.35, 8.25, 40.24], [1.92, 8.65, 40.24], [3.35, 3.97, 39.63], [1.06, 7.78, 38.75], [0.77, 5.13, 38.5], [4.22, 4.91, 38.2], [5.09, 6.63, 38.12], [5.62, 3.62, 37.41], [6.52, 7.9, 37.33], [3.09, 8.14, 37.01], [2.8, 4.79, 36.76], [0.48, 6.95, 35.89], [5.35, 5.26, 35.29], [1.92, 5.66, 35.28], [3.35, 6.96, 34.68], [1.06, 4.79, 33.79], [0.77, 8.13, 33.55], [4.22, 7.91, 33.25], [5.09, 3.63, 33.17], [5.65, 6.61, 32.41], [6.52, 4.87, 32.35], [2.96, 5.08, 31.94], [2.8, 7.78, 31.75], [0.64, 3.67, 31.23], [5.33, 8.11, 30.23], [1.86, 8.65, 30.35], [2.75, 4.19, 29.23], [0.67, 8.23, 28.91], [1.91, 6.74, 27.59], [4.37, 4.82, 28.2], [4.41, 6.79, 28.11], [5.96, 3.96, 28.69], [5.36, 7.89, 26.9], [2.61, 2.2, 46.73], [3.09, 10.48, 46.22], [0.61, 0.98, 45.8], [5.33, 11.35, 45.16], [1.89, 11.57, 45.24], [3.39, 1.05, 44.62], [1.03, 10.76, 43.69], [0.75, 2.1, 43.43], [4.2, 1.95, 43.14], [5.11, 9.63, 43.05], [5.61, 0.62, 42.41], [6.52, 10.89, 42.29], [3.08, 11.12, 41.99], [2.81, 1.78, 41.69], [0.48, 9.95, 40.84], [5.35, 2.26, 40.24], [1.92, 2.66, 40.24], [3.35, 9.96, 39.63], [1.06, 1.79, 38.75], [0.77, 11.12, 38.5], [4.22, 10.9, 38.2], [5.09, 0.64, 38.12], [5.62, 9.61, 37.41], [6.52, 1.91, 37.33], [3.09, 2.15, 37.01], [2.8, 10.78, 36.76], [0.48, 0.96, 35.89], [5.35, 11.25, 35.29], [1.92, 11.65, 35.28], [3.35, 0.97, 34.68], [1.06, 10.78, 33.79], [0.77, 2.14, 33.55], [4.22, 1.92, 33.25], [5.09, 9.62, 33.17], [5.65, 0.63, 32.58], [6.51, 10.91, 32.42], [3.09, 11.1, 32.05], [2.93, 1.75, 31.73], [0.51, 10.04, 31.01], [5.38, 2.24, 30.44], [1.9, 2.44, 30.33], [3.17, 10.01, 29.53], [1.04, 1.69, 28.78], [0.72, 10.95, 28.69], [4.3, 10.91, 28.32], [4.65, 0.75, 28.45], [5.51, 9.79, 27.27], [0.91, 3.94, 28.62]], "largest_force_eV_per_A": 0.062}, "notes_on_the_results": {"warnings": ["SrGd₂O₄'s bare levels, and so the dipole, are those of its partly filled plane, and may be far from a real surface's. So may the line-up, where the crystals hardly bond.", "The joined cell has rearranged, moving an atom of Zn in BaZnO₂ by 2.7 Å, and another search could end elsewhere.", "The crystals have begun to react or mix, and the values include that. These atoms have lost at least half of their shortest bonds to their own crystal, and are bonded to the other: 1 O of BaZnO₂ (from Zn to Sr)."]}, "run_times": ["structure search with the learned potential PET-MAD and D3 (208 atoms): 589 s on 16 vCPUs (AMD EPYC).", "r²SCAN+rVV10 potentials and edges of a bulk crystal in our DFT code (28 atoms): 7 s on 16 vCPUs (AMD EPYC).", "HSE06 band edges of a bulk crystal in our DFT code (28 atoms): 85 s on 60 vCPUs (AMD EPYC).", "r²SCAN+rVV10 potentials and edges of a bulk crystal in our DFT code (12 atoms): 10 s on 16 vCPUs (Intel Xeon).", "HSE06 band edges of a bulk crystal in our DFT code (12 atoms): 13 s on 16 vCPUs (AMD EPYC).", "r²SCAN+rVV10 relaxation of a slab in our DFT code, 4 runs (112 to 208 atoms): 374 to 4,481 s each on 16 vCPUs (AMD EPYC, Intel Xeon).", "r²SCAN+rVV10 single point of a slab in our DFT code, 4 runs (112 to 208 atoms): 273 to 1,991 s each on 16 vCPUs (AMD EPYC, Intel Xeon).", "r²SCAN+rVV10 relaxation of a slab in our DFT code, 3 runs (96 atoms): 100 to 121 s each on 16 vCPUs (Intel Xeon).", "r²SCAN+rVV10 single point of a slab in our DFT code, 3 runs (96 atoms): 67 to 77 s each on 16 vCPUs (Intel Xeon)."]}